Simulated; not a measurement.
{"property": "migration barrier, by several methods", "host": "Ge", "host_structure": "diamond-cubic", "defect": "interstitial H", "charge": -1, "unpaired_electrons": 0, "definition": "The highest point of the lowest path that was found on which the guest can travel without end in at least one direction, counted from the defect's lowest form (a form is a relaxed local minimum), at a fixed charge and spin. As for diffusion in equilibrium, the path needn't pass through that form, though a guest that starts there has to get out of it first. The guest may take a host atom's site while that atom stays beside it (within 3.3 Å for the lowest form, unless the path has a lower one, and about 4.7 Å on the way, or 0.3 Å more in the larger cell). It leaves out the energy to form the defect, and any trapping at others. That path is r²SCAN's, for travel in all three dimensions. A rough first look in r²SCAN tried the charges +1 and −1. This one was taken as the lowest of those over part of the gap. It needn't be the stable one at a given Fermi level.", "in_every_method": "The structures are r²SCAN's, in fixed supercells on the host's r²SCAN lattice, and the other methods' values are at those. A method shares the doubts of those that it builds on. There is no zero-point, thermal or spin–orbit term, and the two functionals have no added dispersion term. The values are for supercells with no spin polarisation, and a state with opposite moments on two parts of the defect can be lower. A charged cell has a uniform background, and no correction, which would nearly cancel in a barrier.", "check_against_measurements": "The measured barriers were of guests and vacancies, mostly in silicon, all under 2.1 eV, and none of a halogen. RPA+ and CCSD(T) came no nearer than r²SCAN. The search can miss a lower form or path, which no later method would mend, and a measured barrier can include trapping or be along a harder direction.", "methods": [{"method": "r²SCAN", "program": "dft", "how": "Plane-wave PAW DFT, on the host's r²SCAN lattice, with the supercell fixed and all atoms free. Forms were relaxed from many starts and joined by climbing-image elastic bands, in r²SCAN at 420 eV, in 64 sites with 2×2×2 k-points. The search then went on from its low forms and hops in 216 sites with one mean-value k-point. In all it took 69 relaxations and 47 bands in r²SCAN. r²SCAN's barrier is from single points on the deciding structures, at 520 eV with 2×2×2 k-points. Those runs were made earlier, and aren't among the times below.", "known_error": "It missed 20 measured barriers in covalent semiconductors by 0.11 eV on average (at worst 0.75 too low).", "barrier_eV": 0.6}, {"method": "HSE06", "program": "dft", "how": "r²SCAN's value, plus the change from r²SCAN to HSE06 in self-consistent single points, in 64 sites at 520 eV with 2×2×2 k-points.", "known_error": "It missed 20 measured barriers in covalent semiconductors by 0.14 eV on average (at worst 0.76 too low).", "barrier_eV": 0.64}, {"method": "RPA+ on r²SCAN's orbitals", "program": "dft", "how": "r²SCAN's value, plus the change from r²SCAN to exact exchange with random-phase correlation and a local short-range correction, evaluated once on r²SCAN's orbitals. That is for the whole cell of 64 sites at 500 eV, without the cores' correlation, at the one k-point (½, ½, 0).", "known_error": "It missed 19 measured barriers in covalent semiconductors by 0.11 eV on average (at worst 0.78 too low). Another k-point moved its change by up to 0.24 eV in a test with a small gap, and by 0.03 or less in four others.", "barrier_eV": 0.62, "each_run_with_its_scf": ["32.6 minutes on 32 vCPUs, with 26 GiB", "30.3 minutes on 32 vCPUs, with 25 GiB"]}, {"method": "RPA+ on HSE06's orbitals", "program": "dft", "how": "HSE06's value, plus the change from HSE06 to exact exchange with random-phase correlation and a local short-range correction, evaluated once on HSE06's orbitals. That is for the whole cell of 64 sites at 500 eV, without the cores' correlation, at the one k-point (½, ½, 0).", "known_error": "It missed 20 measured barriers in covalent semiconductors by 0.11 eV on average (at worst 0.77 too low). Other k-points moved its change by up to 0.05 eV in five hops in Si and Ge.", "doubts": ["Some of these results are doubtful; see the notes after them."], "barrier_eV": 0.64, "each_run_with_its_scf": ["47.0 minutes on 32 vCPUs, with 33 GiB", "35.0 minutes on 32 vCPUs, with 33 GiB"], "notes_on_the_results": {"doubts": ["The program warned of gap_may_close, as given below."]}}, {"method": "CCSD(T) embedded in RPA+", "program": "dft", "how": "The value in RPA+ on HSE06's orbitals, plus the change when coupled cluster with singles, doubles and perturbative triples replaces it for a region around the defect, in the same cell and at the same k-point. It keeps about 8 to 11 virtual natural orbitals for each occupied one, with an MP2 correction for more. The rest of the crystal stays in RPA+.", "known_error": "It missed 20 measured barriers in covalent semiconductors by 0.11 eV on average (at worst 0.73 too low). A larger region or more virtual orbitals moved it by up to 0.03 eV in five simple closed-shell hops.", "why_null": "It wasn't run, since a region of whole shells, with all the nearest neighbours of the atoms that change, would have over about 48 occupied orbitals, the limit that was set for these machines' memory.", "barrier_eV": null}], "warnings_in_those_runs": {"gap_may_close": "In an SCF for embedding: The band gap may be spurious or overestimated because this calculation uses exact exchange with too few k-points."}, "structures": {"about": "r²SCAN's places in the smaller cell, in Å, of the atoms near the change, at the minimum and then at the saddle, where like atoms are paired by nearness. The saddle needn't lie beside the minimum, so the arrows needn't show a single hop, and an atom's periodic image may be nearer to the guest than the place that is shown.", "unit_cell_ang": [[5.675, 0.0, 0.0], [0.0, 5.675, 0.0], [0.0, 0.0, 5.675]], "supercell_ang": [[0.0, -11.35, 0.0], [-11.35, 0.0, 0.0], [0.0, 0.0, -11.35]], "atoms": ["H 0.00 0.00 0.00 → -0.57 0.57 0.85", "Ge -0.96 0.96 -0.96 → -1.27 1.28 -1.26", "Ge -2.77 -0.19 0.19 → -2.67 -0.14 0.14", "Ge -1.29 -1.57 1.57 → -1.27 -1.55 1.56", "Ge 0.14 -0.13 2.96 → 0.15 -0.14 2.96", "Ge 0.19 2.77 0.19 → 0.15 2.68 0.14", "Ge 1.58 1.30 1.57 → 1.55 1.28 1.56", "Ge 1.58 -1.57 -1.30 → 1.56 -1.56 -1.28", "Ge 0.19 -0.19 -2.77 → 0.15 -0.14 -2.70", "Ge 0.14 -2.97 0.13 → 0.15 -2.97 0.14", "Ge 2.97 -0.13 0.13 → 2.98 -0.14 0.14"]}, "run_times": ["r²SCAN single point, in the DFT code, 2 runs (65 atoms): 16 to 29 s each on 16 vCPUs (AMD EPYC).", "HSE06 single point, in the DFT code, 2 runs (65 atoms): 164 to 182 s each on 16 vCPUs (AMD EPYC).", "RPA+ single point on r²SCAN's orbitals, in the DFT code, 2 runs (65 atoms): 1,818 to 1,960 s each on 32 vCPUs (AMD EPYC).", "RPA+ single point on HSE06's orbitals, in the DFT code, 2 runs (65 atoms): 2,098 to 2,822 s each on 32 vCPUs (AMD EPYC)."]}